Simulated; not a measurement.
{"property": "local vibrational modes of a defect", "host": "α-quartz SiO₂", "formula": "SiO2", "defect": "C on a site of Si paired with an interstitial O", "symbol": "C_Si–O_i", "charge": "0", "space_group_of_the_host": "P3_221", "series": ["Local modes of C on a site of Si paired with another defect, in α-quartz SiO₂", "Local modes of C_Si–O_i in α-quartz SiO₂, by charge", "Local modes of C_Si–O_i(0) across hosts"], "method": "Every value is calculated by DFT, and not measured, in the plane-wave PAW program VASP 6.6.1, and is in the meta-GGA r²SCAN unless it's under another method's name. The cell has 72 sites, on the lattice of r²SCAN in our DFT code, with one mean-value k-point, a cutoff of 500 eV and the PAW files C_GW_new, O_GW_new and Si. Each run began with a rough one in PBEsol. The form and spin that it starts from were the lowest at this charge in HSE06, in a search of many sites, shapes and spins in our DFT code, on an earlier build, in which this charge is stable for some Fermi levels. That leaves out states whose carrier spreads into the host's bands. Such a search misses a lower form in about 4% of cases. r²SCAN relaxed that start, and moved each light atom (C#1 and O#2) by ±0.02 Å along three axes. The other force constants began as the perfect supercell's in r²SCAN, with guessed springs for new bonds. Those that a local mode needs were then calculated, by further moves along it, until at least 95% of it lay along calculated moves. That analysis is by our own code. To compare methods, the screened hybrid HSE06 and the GGAs PBEsol and RPBE were each set to relax the defect in that cell, and to move it there along the highest of those modes, up to three (only the highest of a degenerate set), allowing for a small change in their shape. All keep that one lattice. Each method's own would change its values. There is no dispersion term, spin–orbit coupling, temperature or zero-point expansion of the lattice.", "lab_check": "For modes of heavier atoms, r²SCAN passed a check against 45 measured lines in semiconductors, with none in an oxide. It found no mode for one. Its harmonic values of the rest were 2.0% off on average and 9% at worst, and its changes between defects in one host were 8% off, with the right sign in 269 of the 270 that were over 3%. HSE06 was about 2% off, and PBEsol and RPBE 3 to 4% too low. Over both H and heavier atoms, 45 isotope shifts were 4.6% off. Most of the measured lines were read in abstracts, reviews and tables, and no mode in a gap of the host's bands was among them.", "known_error": "In 95 defects in oxides, nitrides and other crystals with wide gaps, a cell of about twice this size changed local modes by 0.5% on average and 2.6% at most, but for one that relaxed otherwise. A 2×2×2 k-mesh changed those of about 120 defects by 0.2% on average and 3% at most. Harder PAW files at 950 eV changed 115 defects' modes by 0.5% on average and 7% at most. Moving every atom changed three defects' by at most 0.2%. A mode near a band's edge can count as local in one cell and not in another, and one can be missed if it's weakly localised, above all in a gap, or if it lies mostly on a displaced neighbour. Under 1,000 cm⁻¹ HSE06's values, which come from its forces, are now and then rough. ", "definitions": "A local mode here lies outside the perfect crystal's phonon bands (over 1% above their top, or in a gap and 2.5% clear of them), and has at least 30% of its kinetic energy on the light atoms and their neighbours. The defect's other atoms may have modes of their own, which are given apart, and only where they were calculated and lie over 2% above the bands. The point group is that of the atoms within about 3 Å of the defect, to 0.05 Å. Modes that it makes degenerate are given as one, at their mean, since the cell's shape and its k-points can split them, and can lower the point group too. Wavenumbers are harmonic unless they're called anharmonic, and are for each element's commonest isotope. Whether a mode shows in infrared absorption or Raman scattering isn't calculated. A light atom's force constants and own wavenumbers are with every other atom held, along its three principal axes, and aren't lines of a spectrum. Its quartiles are those of the wavenumbers among which its kinetic energy along that axis is shared once all atoms move. Inside the host's bands these are rough, since they rest mostly on the perfect crystal's force constants, and are no sharp lines. A small v is a vacancy.", "structure_in_r²SCAN": {"shape": "One C lies 0.42 Å from a 4-fold site of Si, with 4 O at 1.38 to 1.41 Å. One O lies 0.87 Å from a 2-fold site of O, with 1 C at 1.41 Å and 1 O at 1.45 Å. Those two atoms are 1.41 Å apart.", "point_group": "C1", "atoms_Å": {"C#1": "0.000 0.000 0.000", "O#2": "-0.731 1.186 0.193", "O#3": "-0.862 -1.017 -0.340", "O#4": "0.709 -0.335 1.139", "O#5": "0.839 0.411 -1.023", "O#6": "-1.627 1.032 1.324", "Si#7": "1.109 -1.742 1.891", "O#8": "2.549 -1.539 2.603", "Si#9": "-1.351 2.428 2.175", "Si#10": "1.187 1.963 -1.526", "Si#11": "-1.223 -2.091 -1.517"}, "largest_force_left_eV/Å": 0.005}, "electrons_in_r²SCAN": {"net_spin_μB": 0, "least_gap_within_one_spin_at_the_k_point_eV": 5.71, "energies_of_other_net_spins_above_it_unrelaxed_eV": {"2 μB": 4.49}}, "top_of_the_host's_phonon_bands_in_r²SCAN": "1226 cm⁻¹, from the force constants of a perfect cell of 144 sites. Those lack the long-range field of the longest longitudinal optical waves, which may lie higher, or in a gap. Without that field a gap among the optical bands can also close, and a mode in it then isn't listed.", "local_modes": [{"r²SCAN_wavenumber_cm⁻¹": 1035, "degeneracy": 1, "lies": "in the gap between the host's phonon bands, from 861 to 1062 cm⁻¹", "shares_of_its_kinetic_energy": {"C#1": 0.55, "O#5": 0.09, "O#3": 0.08, "O#2": 0.05}, "moves_for_a_longest_of_1": {"C#1": "-0.86 0.12 0.50", "O#2": "0.16 -0.18 -0.12", "O#3": "0.23 0.23 0.10", "O#4": "0.07 -0.06 -0.05", "O#5": "0.24 0.02 -0.25", "O#6": "0.00 0.04 0.07", "Si#11": "-0.05 -0.05 -0.06"}, "changes_of_bonds_with_those_moves": {"C#1–O#3": -0.66, "C#1–O#5": 1.19, "C#1–O#2": -0.87, "O#2–O#6": 0.22}, "direction_of_C#1's_move": "60° from the c axis", "isotopes_in_r²SCAN": [{"change": "¹³C in place of ¹²C at C#1", "wavenumber_cm⁻¹": 1015, "shift_cm⁻¹": -20.2}, {"change": "¹⁸O in place of ¹⁶O at O#2", "wavenumber_cm⁻¹": 1032, "shift_cm⁻¹": -3.4}], "by_method_cm⁻¹": {"r²SCAN": 1035, "HSE06": 1088, "PBEsol": 1020, "RPBE": 988}, "methods'_range_as_%_of_their_mean": 9.7}, {"r²SCAN_wavenumber_cm⁻¹": 1025, "degeneracy": 1, "lies": "in the gap between the host's phonon bands, from 861 to 1062 cm⁻¹", "shares_of_its_kinetic_energy": {"C#1": 0.4, "O#4": 0.15, "O#8": 0.13, "O#3": 0.04, "Si#7": 0.02}, "moves_for_a_longest_of_1": {"C#1": "-0.36 -0.24 -0.90", "O#2": "-0.04 0.03 0.07", "O#3": "0.10 0.17 0.16", "O#4": "0.22 -0.20 0.45", "O#5": "0.04 0.14 0.05", "O#6": "0.01 0.07 0.03", "Si#7": "-0.13 0.03 -0.07", "O#8": "0.40 -0.01 0.29", "Si#10": "0.01 -0.06 0.03", "Si#11": "-0.04 0.03 -0.02"}, "changes_of_bonds_with_those_moves": {"C#1–O#3": -0.85, "C#1–O#4": 1.4, "C#1–O#5": -0.34, "C#1–O#2": 0.19}, "direction_of_C#1's_move": "26° from the c axis", "isotopes_in_r²SCAN": [{"change": "¹³C in place of ¹²C at C#1", "wavenumber_cm⁻¹": 1006, "shift_cm⁻¹": -19.0}], "by_method_cm⁻¹": {"r²SCAN": 1025, "HSE06": 1061, "PBEsol": 1010, "RPBE": 979}, "methods'_range_as_%_of_their_mean": 8.1}, {"r²SCAN_wavenumber_cm⁻¹": 965, "degeneracy": 1, "lies": "in the gap between the host's phonon bands, from 861 to 1062 cm⁻¹", "motion": "It mainly stretches O#6–O#2.", "shares_of_its_kinetic_energy": {"O#2": 0.46, "O#6": 0.35, "C#1": 0.09, "O#5": 0.04}, "moves_for_a_longest_of_1": {"C#1": "0.07 -0.50 0.04", "O#2": "0.57 0.20 -0.79", "O#3": "-0.05 -0.04 -0.12", "O#4": "0.03 0.05 0.03", "O#5": "-0.18 0.14 0.17", "O#6": "-0.42 0.11 0.76", "O#8": "-0.06 0.00 -0.04", "Si#9": "-0.03 -0.11 -0.05", "Si#10": "0.02 -0.03 -0.04", "Si#11": "0.02 0.08 0.07"}, "changes_of_bonds_with_those_moves": {"C#1–O#3": -0.23, "C#1–O#4": -0.16, "C#1–O#2": 0.22, "O#2–O#6": 1.84}, "direction_of_O#2's_move": "37° from the c axis", "isotopes_in_r²SCAN": [{"change": "¹³C in place of ¹²C at C#1", "wavenumber_cm⁻¹": 961, "shift_cm⁻¹": -4.2}, {"change": "¹⁸O in place of ¹⁶O at O#2", "wavenumber_cm⁻¹": 943, "shift_cm⁻¹": -22.7}, {"change": "¹⁸O in place of ¹⁶O at O#6", "wavenumber_cm⁻¹": 947, "shift_cm⁻¹": -18.4}], "by_method_cm⁻¹": {"r²SCAN": 965, "HSE06": 1039, "PBEsol": 946, "RPBE": 916}, "methods'_range_as_%_of_their_mean": 12.8}, {"r²SCAN_wavenumber_cm⁻¹": 930, "degeneracy": 1, "lies": "in the gap between the host's phonon bands, from 861 to 1062 cm⁻¹", "shares_of_its_kinetic_energy": {"O#4": 0.27, "C#1": 0.19, "O#3": 0.18, "Si#7": 0.13, "Si#11": 0.12, "O#2": 0.03, "O#5": 0.03}, "moves_for_a_longest_of_1": {"C#1": "0.82 0.16 0.49", "O#2": "-0.17 0.03 -0.31", "O#3": "0.14 0.62 0.50", "O#4": "0.07 -0.91 0.42", "O#5": "-0.14 0.13 -0.26", "O#6": "-0.10 -0.11 0.04", "Si#7": "-0.11 0.46 -0.25", "Si#9": "0.03 0.07 0.05", "Si#10": "-0.02 -0.10 0.06", "Si#11": "-0.12 -0.34 -0.34"}, "changes_of_bonds_with_those_moves": {"C#1–O#4": -0.19, "C#1–O#2": 0.3, "O#2–O#6": 0.25}, "isotopes_in_r²SCAN": [{"change": "¹³C in place of ¹²C at C#1", "wavenumber_cm⁻¹": 922, "shift_cm⁻¹": -7.9}, {"change": "¹⁸O in place of ¹⁶O at O#2", "wavenumber_cm⁻¹": 928, "shift_cm⁻¹": -2.1}]}, {"r²SCAN_wavenumber_cm⁻¹": 907, "degeneracy": 1, "lies": "in the gap between the host's phonon bands, from 861 to 1062 cm⁻¹, but so near them that the longest longitudinal optical waves, which the cell lacks, may reach it", "shares_of_its_kinetic_energy": {"O#6": 0.24, "O#5": 0.23, "Si#9": 0.16, "Si#10": 0.08, "O#2": 0.06, "O#4": 0.06, "C#1": 0.05, "O#3": 0.03}, "moves_for_a_longest_of_1": {"C#1": "-0.49 0.21 0.10", "O#2": "0.22 0.27 -0.37", "O#3": "0.09 -0.17 -0.30", "O#4": "0.34 -0.29 0.22", "O#5": "-0.42 -0.69 0.53", "O#6": "-0.17 -0.92 -0.35", "Si#7": "-0.06 0.08 -0.06", "O#8": "0.09 0.03 0.05", "Si#9": "0.20 0.54 0.23", "Si#10": "0.14 0.37 -0.17", "Si#11": "0.00 0.03 0.07"}, "changes_of_bonds_with_those_moves": {"C#1–O#4": 0.64, "C#1–O#5": -0.54, "C#1–O#2": -0.39, "O#2–O#6": 0.38}, "isotopes_in_r²SCAN": [{"change": "¹³C in place of ¹²C at C#1", "wavenumber_cm⁻¹": 905, "shift_cm⁻¹": -2.8}, {"change": "¹⁸O in place of ¹⁶O at O#2", "wavenumber_cm⁻¹": 903, "shift_cm⁻¹": -4.8}]}], "light_atoms_in_r²SCAN": [{"atom": "C#1", "neighbours_Å": {"O#3": 1.376, "O#4": 1.383, "O#5": 1.385, "O#2": 1.407}, "principal_axes": [{"axis": "-0.25 -0.85 0.47", "force_constant_eV/Å²": 45.4, "own_wavenumber_cm⁻¹": 1014, "quartiles_cm⁻¹": [970, 1080, 1200]}, {"axis": "0.04 0.47 0.88", "force_constant_eV/Å²": 41.0, "own_wavenumber_cm⁻¹": 964, "quartiles_cm⁻¹": [930, 1030, 1060]}, {"axis": "0.97 -0.24 0.08", "force_constant_eV/Å²": 39.1, "own_wavenumber_cm⁻¹": 942, "quartiles_cm⁻¹": [910, 1040, 1040]}]}, {"atom": "O#2", "neighbours_Å": {"C#1": 1.407, "O#6": 1.452}, "angle_between_them_°": 110, "principal_axes": [{"axis": "-0.64 0.44 0.62", "force_constant_eV/Å²": 38.3, "own_wavenumber_cm⁻¹": 807, "quartiles_cm⁻¹": [410, 870, 970]}, {"axis": "0.08 0.85 -0.52", "force_constant_eV/Å²": 30.5, "own_wavenumber_cm⁻¹": 721, "quartiles_cm⁻¹": [480, 680, 930]}, {"axis": "0.76 0.29 0.58", "force_constant_eV/Å²": 8.5, "own_wavenumber_cm⁻¹": 380, "quartiles_cm⁻¹": [230, 340, 440]}]}], "bonds_by_method_Å": {"mean from C#1 to O#3, O#4, O#5 and O#2": {"r²SCAN": 1.388, "HSE06": 1.38, "PBEsol": 1.39, "RPBE": 1.401}, "O#2–C#1": {"r²SCAN": 1.407, "HSE06": 1.399, "PBEsol": 1.409, "RPBE": 1.419}}, "host_crystal": {"primitive_cell_Å": ["4.9192 0.0000 0.0000", "-2.4596 4.2602 0.0000", "0.0000 0.0000 5.4160"], "supercell_matrices": {"72 sites": [[-1, -2, -1], [1, 2, -1], [2, 0, -1]]}}, "run_times": ["r²SCAN relaxation, force constants and local modes, in VASP, in the small cell (73 atoms): 3,648 s on 16 vCPUs (Intel Xeon).", "HSE06 relaxation and displacements, in VASP, in the small cell (73 atoms): 5,164 s on 16 vCPUs (AMD EPYC).", "PBEsol relaxation and displacements, in VASP, in the small cell (73 atoms): 615 s on 16 vCPUs (AMD EPYC).", "RPBE relaxation and displacements, in VASP, in the small cell (73 atoms): 384 s on 16 vCPUs (AMD EPYC).", "r²SCAN single point at another spin, in VASP, in the small cell (73 atoms): 124 s on 16 vCPUs (Intel Xeon)."]}